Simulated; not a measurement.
{"reaction": "Mo(CO)5 + SiH3OH → MoH(OSiH3)(CO)5", "site": "SiH3OH stands for a lone silanol, in its smallest model. The surface is silica.", "fragment": "Mo(CO)5 is a fragment of the precursor Mo(CO)6, and the cost of making it is left out.", "what": "Oxidative addition. It breaks H–O, and makes Mo–H and Mo–O.", "about": "In area-selective deposition, unwanted growth often starts at a few sites or flaws of the surface that should stay bare. This is one first reaction at such a site, of a precursor, a fragment of one, an inhibitor, a co-reactant or a by-product. The second reactant is a small molecule that stands for one site of a surface, and its other groups only cap the bonds that would go on into the solid. It's free in the gas, so it lacks the solid's stiffness, crowding and neighbouring sites, and a cap that bends round and binds can set a value or a trend. Each molecule is taken as a monomer, though some dimerise, as many of Al's do. The entropies and rates are those of two free molecules, so they don't give a chance of sticking to a surface. The reaction was listed by rule, so the same pair may react faster in another way, and its molecules may never have been made. A complex may be held by a cap, and needn't be the lowest. Formulas show which atoms were joined at the start, and no multiple bonds.", "method": {"program": "PySCF 2.15.1, in Gaussian basis sets with density fitting. Elements beyond Kr have scalar-relativistic core potentials, and lighter ones no relativity.", "search": "The learned potential OrbMol-v2 searched each molecule's shapes, conformers and spins. It sought the path from random guesses with the bonds half made, and by drawing the free molecules together, and followed each saddle down on both sides. Isomers of one complex are taken to interconvert freely.", "structures": "The lowest few forms of each molecule and the lowest path's saddles were relaxed in ωB97X-D3(BJ), in def2-TZVP with def2-SVP on C and H. So were that path's intermediates, and the reactants' complex and the deepest one where the potential binds them by over 34 kJ/mol, in one whole spin. That functional also gave the harmonic vibrations (by finite differences), the dipoles, the Mayer bond orders and the Hirshfeld charges, whose free atoms are spherical, spin-restricted Hartree–Fock ones.", "energies": "Single points on those structures in def2-TZVPD, with no counterpoise correction. ωB97M-V is the main method, and each molecule has the spin that is lowest in it. Open shells are unrestricted, and so is a singlet saddle, pair's complex or molecule with a partly filled d shell, where ωB97X-D3(BJ) finds that lower. Those states were tested for stability only in that functional, from which the others start. The d⁰ molecules of Cr, Ru and Os were tested too, unless a doubt says otherwise, but are taken as open shells only where all four functionals prefer that by 8 kJ/mol or more, since exact exchange favours it. Other singlet molecules are restricted and untested. r²SCAN has no exact exchange, and usually puts barriers too low. Spin–orbit coupling is left out, but for the levels of free O, OH and halogen atoms, which are from separate first-order PBE0 runs in our DFT code.", "thermal_terms": "Ideal gases at 1 bar, of rigid rotors with unscaled harmonic vibrations, each in one conformer. The entropy of modes under about 100 cm⁻¹ is damped by Grimme's formula. All the methods share these terms.", "rates": "Transition-state theory from the free reactants over each saddle, with Eckart's tunnelling. That is in series with their meeting, as hard spheres 5 Å across, and with the products' parting, by detailed balance with such a meeting (or for a single product, with its falling apart at kT/h). They're forward rates, in the limit of high pressure, with any complex in a steady state. An error of 10 kJ/mol changes one eightfold at 300 °C. The shared entropies' error can be tenfold too, and isn't in the spread."}, "known_errors": ["Against measurements on small molecules, ωB97M-V missed three of our five marks. Its reaction enthalpies are off by 7 kJ/mol on average (8%) in 27 cases with no transition metal, which passed, and by 20 (24%) in 14 with one, which missed. Its 16 rates of abstraction are off threefold on average, which passed. Its 12 other rates are off twentyfold, and their changes between like cases by 106%, which missed. The worst are its only two of transition metals: Ti(NMe2)4 with NH3 is ten million times too slow, for no known reason, and Fe(CO)4 with H2, which changes spin, 20,000 times too fast. Its 20 activation energies are off by 7 kJ/mol (42%), which missed. In that order CCSD(T), which lacks that Ti case, is off by 6%, 16%, elevenfold, eightfold and 21%. Four more cases have no calculated rate. Nearly all the rates are of silanes and germanes, and none is of Mo, W, Ru, Rh or Ir, nor of an exchange between centres, a silylation, an addition to an oxo or a transfer of O.", "In 47 random cases with a rate, most of them small, a separate search from other random starts gave one over ten times higher in 1 (2%), by 300,000 times, and over ten times lower in 2.", "DFT refines only the potential's lowest saddle for a stage, unless that fails. ", "No site's model was checked against a measurement on a surface. So a small difference between two sites may be chance."], "molecules": {"Mo(CO)5": {"spin": "singlet", "charges_e": ["Mo +0.27"], "dipole_D": 2.78, "symmetry_number": 4}, "SiH3OH": {"spin": "singlet", "reacting_bonds": ["H–O 0.96 Å, order 0.94"], "dipole_D": 1.35, "symmetry_number": 1}, "MoH(OSiH3)(CO)5": {"spin": "singlet", "reacting_bonds": ["Mo–H 1.72 Å, order 0.69", "Mo–O 2.08 Å, order 0.69"], "charges_e": ["Mo +0.33"], "dipole_D": 2.14, "symmetry_number": 1}}, "the_parted_bond_in_the_product": "H–O 3.64 Å, order 0.00", "reaction_enthalpy_at_298_K_kJ_mol": {"ωB97M-V": -13.6, "PW6B95-D3(BJ)": 9.6, "PBE0-D3(BJ)": 11.8, "r²SCAN-D4": 3.9, "range": "25.4 kJ/mol, 261% of their mean size", "signs": "differ"}, "of_which_zero_point_kJ_mol": -4.9, "reaction_entropy_at_298_K_J_mol_K": -151.2, "ωB97M-V_reaction_free_energy_at_1_bar_kJ_mol": {"100 °C": 43.5, "200 °C": 59.6, "300 °C": 75.7, "400 °C": 91.6}, "paths": [{"whole_spin": "singlet", "tries": 192, "path": "The lowest found. A lower one may exist.", "stages": [{"saddle_between": "the reactants' complex and the product, by descents on the potential, whose saddle is like this one", "imaginary_mode_cm-1": "1168i", "enthalpy_over_the_free_reactants_at_298_K_kJ_mol": {"ωB97M-V": 79.0, "PW6B95-D3(BJ)": 89.1, "PBE0-D3(BJ)": 86.9, "r²SCAN-D4": 74.5, "range": "14.6 kJ/mol, 18% of their mean size", "signs": "agree"}, "of_which_zero_point_kJ_mol": -8.5, "entropy_at_298_K_J_mol_K": -157.3, "parting": ["H–O 1.55 Å, order 0.19"], "forming": ["Mo–H 1.71 Å, order 0.50", "Mo–O 2.19 Å, order 0.47"], "other_bonds_between_the_two": ["C–H 1.65 Å, order 0.22"], "charge_on_the_first_reactants_atoms_e": 0.28, "structure_Å": "Mo 0.00 0.00 0.00; C -1.57 -1.07 -0.72; O -2.46 -1.66 -1.14; C 0.48 -1.71 1.26; O 0.71 -2.61 1.90; C -0.67 1.40 -1.23; O -1.08 2.20 -1.94; C 1.26 -0.68 -1.51; O 1.93 -1.03 -2.36; C -1.23 0.75 1.47; O -1.97 1.15 2.24; O 1.78 1.07 0.70; H 0.64 1.57 -0.23; Si 1.90 1.52 2.25; H 0.85 2.51 2.63; H 1.72 0.34 3.16; H 3.23 2.12 2.52"}], "lowest_complexes_found": [{"what": "the reactants' complex", "enthalpy_over_the_free_reactants_at_298_K_kJ_mol": {"ωB97M-V": -76.0, "PW6B95-D3(BJ)": -76.0, "PBE0-D3(BJ)": -76.5, "r²SCAN-D4": -78.7, "range": "2.7 kJ/mol, 4% of their mean size", "signs": "agree"}, "entropy_at_298_K_J_mol_K": -147.1, "parting": ["H–O 0.96 Å, order 0.93"], "forming": ["Mo–H 2.88 Å, order 0.02", "Mo–O 2.34 Å, order 0.19"], "charge_on_the_first_reactants_atoms_e": -0.14}]}], "rates": {"°C": [100, 200, 300, 400], "log10_rate_constant_cm3_per_molecule_and_s": {"ωB97M-V": [-25.3, -23.1, -21.5, -20.4], "PW6B95-D3(BJ)": [-26.8, -24.2, -22.4, -21.2], "PBE0-D3(BJ)": [-26.4, -23.9, -22.2, -21.0], "r²SCAN-D4": [-24.7, -22.6, -21.1, -20.0], "range": [2.1, 1.6, 1.3, 1.2]}, "ωB97M-V_log10_chance_per_collision": [-15.9, -13.7, -12.2, -11.1], "ωB97M-V_limited_at_300_°C_by": "a saddle", "ωB97M-V_tunnelling_factor_at_the_highest_saddle": [2.7, 1.8, 1.5, 1.3]}, "doubts": ["Some of these results are doubtful; see the notes after them."], "notes_on_the_results": {"doubts": ["The product's values are for its lowest isomer, whose new ligands are 148° apart. The path may end in a higher isomer that has them side by side, and no way between the two was sought."]}, "run_times": ["search over shapes, conformers and spins, with the learned potential OrbMol-v2, 3 runs (6 to 17 atoms): 14 to 125 s each on 4 vCPUs (AMD EPYC).", "ωB97X-D3(BJ) relaxations and vibrations, and single points in four functionals, in PySCF (11 atoms): 1,636 s on 8 vCPUs (AMD EPYC).", "ωB97X-D3(BJ) relaxations and vibrations, and single points in four functionals, in PySCF (6 atoms): 55 s on 4 vCPUs (AMD EPYC).", "ωB97X-D3(BJ) relaxations and vibrations, and single points in four functionals, in PySCF (17 atoms): 2,896 s on 16 vCPUs (AMD EPYC).", "search for a reaction's path, with the learned potential OrbMol-v2, 3 runs (17 atoms): 241 to 518 s each on 16 vCPUs (AMD EPYC, Intel Xeon).", "ωB97X-D3(BJ) saddle search and vibrations, and single points in four functionals, in PySCF (17 atoms): 1,717 s on 16 vCPUs (Intel Xeon).", "ωB97X-D3(BJ) relaxation of a complex, its vibrations, and single points in four functionals, in PySCF (17 atoms): 1,812 s on 16 vCPUs (AMD EPYC)."]}